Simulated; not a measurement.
{"material": "Pnma Pd₃B(110) on Fm-3m NaBr(100)", "family": "metals on semiconductors and insulators", "design": {"substrate": "NaBr", "film": "Pd3B", "fit": 1}, "method": "One abrupt interface between two stoichiometric slabs in vacuum, at 0 K, with the film strained to the substrate. Indices are on the axes of each space group's standard setting. Each crystal was relaxed beforehand in r²SCAN+rVV10 in VASP. The learned potential PET-MAD ranked its faces and endings, and with D3 chose the arrangement, and but for magnetic metals and some other magnets set the film's thinning and inner displacements and each slab's far face, which DFT holds as they are. r²SCAN+rVV10 in our DFT code (PAW, 480 eV, dipole correction) relaxed up to 6 Å on each side of the interface, and the same atoms of each slab alone, for up to three pairs of endings. The values are those of the pair with the highest work of separation less the cost of its two cuts, which is the potential's less what the bare slabs gain in DFT. Band edges are those of the unstrained bulk crystals in HSE06, plus any spin–orbit shift from r²SCAN in VASP, lined up by the atoms' potentials in each slab's middle, and followed to the interface along any field there.", "check_against_measurements": {"summary": "The barriers were compared with published measurements on 249 pairs, whatever face was measured and with a pair's two barriers related by its measured gap, and were 0.45 eV off for electrons and 0.53 for holes (root mean square), with the largest misses on wide gaps. Their differences between two substrates under one metal beat predicting none, though for electrons only narrowly without the gaps of over 5 eV, but those between two metals on one substrate didn't: they were 0.44 eV off against 0.38, though 70% of those measured at 0.2 eV or more had the right sign. The works were compared with those of 62 pairs, mostly from liquid drops on ceramics or glass and then raised by 28% (the median by which the solid metals' calculated surface energies exceed their liquids' measured surface tensions), and were 0.76 J/m² too high on average, most of all on nitrides, SiC and diamond, and their differences were worse than predicting none (1.04 against 0.54 J/m²). The dipole is unchecked. Where two metals' barriers were calculated to differ by 0.65 eV or more, the measured difference was typically a third of that, so a ranking of metals is the calculation's, and may not hold in real contacts. The 25 electron barriers that were calculated at 0.6 eV or less, with 1.5 eV or more for holes, were 0.5 eV too low on average. About a fifth of the library was added after this comparison: most of its magnets, ordered alloys and semimetals, every crystal of over 24 atoms, and those with Pr, Nd or a noble gas. Eleven electron barriers with those metals, seven of them Cr's, were then 0.77 eV off, or 0.43 without Cr on BN, which was 2.2 eV too low. Three more were stopped unfinished.", "properties": {"electron barrier": {"bar": "missed, with an error in a change of substrate of 0.63 eV, against a bar of 0.40 and 1.31 for predicting no change", "least_change_taken_as_resolved": "0.65 eV"}, "hole barrier": {"bar": "missed, with an error in a change of substrate of 0.80 eV, against a bar of 0.40 and 1.71 for predicting no change", "least_change_taken_as_resolved": "0.8 eV"}}, "failed": {"a barrier's change between two metals on one substrate": "an error of 0.44 eV, against a bar of 0.40 and 0.38 for predicting no change", "work of separation": "an error in a change of 1.04 J/m², against a bar of 0.45 and 0.54 for predicting no change"}}, "known_limit": "Against measurements of liquid metals on crystals with a gap, this method's works of separation did worse than predicting no change. They are those of ideal, clean faces, and can be many times the measured ones, above all on diamond, SiC and nitrides. Our DFT code often warns that a k-mesh, which is shifted off Γ, lacks the crystal's symmetry. For 107 bulk crystals with that warning, the HSE06 gaps were within 0.1 eV of VASP's. Its effect on the slabs is untested.", "warnings": ["Nothing tests how far the two crystals would react in time, or whether this interface could be grown. Other faces, endings or oxygen contents can give very different values."], "substrate": {"formula": "NaBr", "space_group": "Fm-3m", "lattice_lengths_A": [5.89, 5.89, 5.89], "face": "(100)", "cells_in_the_ending": 1, "outer_planes_before_relaxing": "NaBr, NaBr at 2.9 Å", "on_the_relaxed_bare_face": "each element's outermost atom lies at a depth of 0.0 Å for Br and 0.1 Å for Na", "hse06_gap_eV": 5.34, "r2scan_rvv10_gap_without_spin_orbit_coupling_eV": 5.01, "spin_orbit_coupling_included": true, "bare_ionisation_energy_eV": 6.87, "bare_electron_affinity_eV": 1.54}, "film": {"formula": "Pd3B", "space_group": "Pnma", "lattice_lengths_A": [5.474, 7.608, 4.852], "face": "(110)", "cells_in_the_ending": 1, "outer_planes_before_relaxing": "PdB, Pd₃ at 0.6 Å, Pd at 0.8 Å, PdB at 1.2 Å", "on_the_relaxed_bare_face": "each element's outermost atom lies at a depth of 0.0 Å for Pd and 0.3 Å for B", "note": "The lattice lengths are the unstrained crystal's, and the bare levels the strained film's.", "bare_work_function_eV": 4.99}, "fit": "2 cells of Pd₃B(110) on 5 of NaBr(100), with [001] along [01-3], in 86.7 Å² and 166 atoms; the film is strained by −0.6% and −4.0% in the plane and +3.1% along its normal", "values": {"electron_barrier_eV": 2.08, "hole_barrier_eV": 3.25, "work_of_separation_J_per_m2": 0.65, "shortest_distance_across_A": 2.59, "interface_dipole_eV": 1.36}, "standard_errors": {}, "definitions": {"electron_barrier_eV": "The substrate's conduction edge less the Fermi level.", "hole_barrier_eV": "The Fermi level less the substrate's valence edge.", "work_of_separation_J_per_m2": "The energy to part the interface into two relaxed slabs, with the film still strained.", "shortest_distance_across_A": "The shortest distance between an atom of the substrate and one of the film.", "interface_dipole_eV": "How far joining raises the film's levels against the substrate's, from where a common vacuum level puts them."}, "search": ["the learned potential PET-MAD, with D3's dispersion, relaxed 48 placings of 3 pairs of endings, and has a work of separation of 0.79 J/m² for this one", "NaBr ends, before relaxing and in one cell of its face, in NaBr, NaBr at 2.9 Å", "Pd₃B ends, before relaxing and in one cell of its face, in PdB, Pd₃ at 0.6 Å, Pd at 0.8 Å, PdB at 1.2 Å"], "other_endings": ["in the same DFT with Pd₃B ending in Pd, PdB at 1.0 Å, Pd₃ at 1.5 Å, Pd at 1.8 Å, which ranks 0.16 J/m² behind: electron barrier 2.36 eV, hole barrier 2.98 eV, dipole +0.83 eV and work of separation 0.66 J/m², with a bare work function of 4.73 eV for Pd₃B and Pd–Br nearest across (its joined cell's furthest atom, of Na, moved 0.44 Å)", "in the same DFT with Pd₃B ending in B, Pd₃ at 0.4 Å, Pd at 0.7 Å, PdB at 1.1 Å, which ranks 0.21 J/m² behind: electron barrier 2.07 eV, hole barrier 3.27 eV, dipole +1.43 eV and work of separation 0.61 J/m², with a bare work function of 5.03 eV for Pd₃B and Pd–Br nearest across (its joined cell's furthest atom, of B, moved 0.85 Å)"], "bonding": "shortest distance across 2.59 Å (Pd–Br, the film's atom first); contacts within 1.17 times their covalent radii and 0.7 Å of both atoms' shortest: Pd–Br 4.6 per nm² at 2.59–3.02 Å, B–Na 1.2 per nm² at 2.79 Å, Pd–Na 11.5 per nm² at 3.03–3.45 Å", "structure": {"cell_A": [[4.165, 8.33, 0.0], [-8.33, 4.165, 0.0], [0.0, 0.0, 46.08]], "symbols": "Na Br Na Br Na Br Na Br Na Br Na Br Na Br Na Br Na Br Na Br Na Br Na Br Na Br Na Br Na Br Na Br Na Br Na Br Na Br Na Br Na Br Na Br Na Br Na Br Na Br Na Br Na Br Na Br Na Br Na Br Na Br Na Br Na Br Na Br Na Br Pd B Pd Pd Pd Pd B Pd Pd B Pd Pd Pd Pd B Pd Pd B Pd Pd Pd Pd B Pd Pd B Pd Pd Pd Pd B Pd Pd B Pd Pd Pd Pd B Pd Pd B Pd Pd Pd Pd B Pd Pd B Pd Pd Pd Pd B Pd Pd B Pd Pd Pd Pd B Pd Pd B Pd Pd Pd Pd B Pd Pd B Pd Pd Pd Pd B Pd Pd B Pd Pd Pd Pd B Pd Pd B Pd Pd Pd Pd B Pd", "substrate_atoms": 70, "positions_from_the_learned_potential_A": [[-4.16, 4.16, 6.8], [-2.08, 6.24, 6.67], [-2.07, 6.25, 9.66], [-4.17, 4.16, 9.7], [-4.16, 4.16, 12.63], [-2.08, 6.25, 12.63], [-2.08, 6.25, 15.58], [-4.16, 4.16, 15.58], [-4.16, 4.16, 18.52], [-2.08, 6.25, 18.52], [-2.1, 6.25, 21.44], [-4.16, 4.16, 21.56], [-4.2, 4.18, 24.61], [-2.05, 6.29, 24.59], [-4.16, 8.33, 6.8], [-2.08, 10.41, 6.67], [-2.07, 10.41, 9.66], [-4.17, 8.33, 9.7], [-4.16, 8.33, 12.63], [-2.08, 10.41, 12.63], [-2.08, 10.41, 15.58], [-4.16, 8.33, 15.58], [-4.16, 8.33, 18.52], [-2.08, 10.41, 18.52], [-2.09, 10.42, 21.41], [-4.15, 8.33, 21.53], [-4.23, 8.32, 24.52], [-2.09, 10.39, 24.43], [-4.16, 12.49, 6.8], [-6.25, 6.24, 6.67], [-6.24, 6.25, 9.66], [-4.17, 12.49, 9.7], [0.0, 0.0, 12.63], [-6.25, 6.25, 12.63], [-6.25, 6.25, 15.58], [0.0, 0.0, 15.58], [0.0, 0.0, 18.52], [-6.25, 6.25, 18.52], [-6.23, 6.26, 21.33], [-0.03, 0.01, 21.47], [4.07, 8.36, 24.34], [-6.26, 6.14, 24.17], [0.0, 4.16, 6.8], [2.08, 6.24, 6.67], [2.09, 6.25, 9.66], [-0.0, 4.16, 9.7], [0.0, 4.16, 12.63], [2.08, 6.25, 12.63], [2.08, 6.25, 15.58], [0.0, 4.16, 15.58], [0.0, 4.16, 18.52], [2.08, 6.25, 18.52], [2.07, 6.23, 21.41], [-0.03, 4.15, 21.52], [0.05, 4.12, 24.44], [2.06, 6.23, 24.33], [0.0, 8.33, 6.8], [-2.08, 2.08, 6.67], [-2.07, 2.08, 9.66], [-0.0, 8.33, 9.7], [0.0, 8.33, 12.63], [-2.08, 2.08, 12.63], [-2.08, 2.08, 15.58], [0.0, 8.33, 15.58], [0.0, 8.33, 18.52], [-2.08, 2.08, 18.52], [-2.11, 2.09, 21.43], [-0.02, 8.33, 21.54], [0.04, 8.33, 24.48], [-2.14, 2.14, 24.57], [-4.65, 3.96, 39.41], [-3.67, 2.28, 39.05], [-7.34, 4.56, 38.87], [2.72, 7.36, 38.72], [-1.68, 1.76, 38.77], [0.05, 8.65, 38.65], [-4.1, 10.24, 38.23], [-2.02, 10.47, 38.16], [-3.62, 2.77, 37.05], [-1.49, 2.98, 37.04], [-5.64, 4.6, 36.6], [-3.93, 11.49, 36.46], [0.07, 1.68, 36.48], [1.83, 8.67, 36.33], [-1.94, 10.99, 36.0], [-0.86, 9.2, 35.79], [-1.9, 2.66, 34.85], [-0.83, 0.85, 34.7], [-4.61, 3.17, 34.33], [-2.84, 10.18, 34.19], [-7.17, 4.53, 34.2], [2.88, 7.25, 34.04], [-1.26, 8.85, 33.67], [0.86, 9.1, 33.53], [-0.79, 1.36, 32.57], [-7.01, 5.78, 32.43], [-2.81, 3.21, 32.05], [-1.11, 10.1, 31.91], [-5.44, 4.44, 31.9], [-3.67, 11.46, 31.77], [0.88, 9.61, 31.38], [1.94, 7.81, 31.22], [-7.42, 5.43, 30.31], [-6.33, 3.66, 30.08], [-1.78, 1.79, 29.76], [-0.01, 8.78, 29.58], [-4.34, 3.12, 29.62], [-2.63, 10.03, 29.54], [1.52, 7.47, 28.98], [3.67, 7.66, 29.04], [-6.24, 4.2, 27.94], [-4.11, 4.42, 27.93], [0.03, 1.88, 27.49], [1.79, 8.73, 27.29], [-2.68, 3.13, 27.23], [-0.93, 10.08, 27.19], [3.83, 8.23, 27.12], [-3.59, 10.71, 26.66], [-2.57, 8.12, 39.41], [-1.59, 6.45, 39.05], [-5.26, 8.73, 38.87], [0.64, 3.2, 38.72], [0.4, 5.92, 38.77], [-2.04, 4.48, 38.65], [-6.18, 6.08, 38.23], [-4.1, 6.3, 38.16], [-1.54, 6.94, 37.05], [0.59, 7.14, 37.04], [-3.55, 8.77, 36.6], [-6.01, 7.32, 36.46], [2.15, 5.84, 36.48], [-0.26, 4.5, 36.33], [-4.02, 6.82, 36.0], [-2.94, 5.04, 35.79], [0.18, 6.82, 34.85], [1.25, 5.02, 34.7], [-2.53, 7.34, 34.33], [-4.92, 6.01, 34.19], [-5.08, 8.69, 34.2], [0.8, 3.08, 34.04], [-3.34, 4.68, 33.67], [-1.23, 4.93, 33.53], [1.29, 5.53, 32.57], [-4.93, 9.94, 32.43], [-0.73, 7.38, 32.05], [-3.2, 5.93, 31.91], [-3.34, 8.61, 31.93], [-5.73, 7.28, 31.78], [-1.22, 5.46, 31.38], [-0.13, 3.65, 31.25], [-5.32, 9.59, 30.32], [-4.24, 7.81, 30.11], [0.33, 5.95, 29.78], [-2.11, 4.6, 29.59], [-2.25, 7.28, 29.66], [-4.7, 5.87, 29.47], [-0.49, 3.31, 29.15], [1.64, 3.52, 29.06], [-4.14, 8.35, 27.96], [-2.04, 8.59, 27.97], [2.1, 5.99, 27.35], [-0.38, 4.58, 27.41], [-0.57, 7.29, 27.34], [-3.02, 5.92, 27.12], [1.57, 4.04, 27.1], [-5.72, 6.59, 26.64]], "relaxed_positions_A": [[-4.16, 4.16, 6.8], [-2.08, 6.24, 6.67], [-2.07, 6.25, 9.66], [-4.17, 4.16, 9.7], [-4.16, 4.16, 12.63], [-2.08, 6.25, 12.63], [-2.08, 6.25, 15.58], [-4.16, 4.16, 15.58], [-4.16, 4.16, 18.52], [-2.08, 6.25, 18.52], [-2.11, 6.23, 21.5], [-4.18, 4.15, 21.51], [-4.21, 4.14, 24.65], [-2.12, 6.24, 24.52], [-4.16, 8.33, 6.8], [-2.08, 10.41, 6.67], [-2.07, 10.41, 9.66], [-4.17, 8.33, 9.7], [-4.16, 8.33, 12.63], [-2.08, 10.41, 12.63], [-2.08, 10.41, 15.58], [-4.16, 8.33, 15.58], [-4.16, 8.33, 18.52], [-2.08, 10.41, 18.52], [-2.1, 10.41, 21.44], [-4.16, 8.32, 21.49], [-4.24, 8.3, 24.52], [-2.14, 10.38, 24.42], [-4.16, 12.49, 6.8], [-6.25, 6.24, 6.67], [-6.24, 6.25, 9.66], [-4.17, 12.49, 9.7], [0.0, 0.0, 12.63], [-6.25, 6.25, 12.63], [-6.25, 6.25, 15.58], [0.0, 0.0, 15.58], [0.0, 0.0, 18.52], [-6.25, 6.25, 18.52], [-6.24, 6.25, 21.35], [-0.03, 0.01, 21.43], [4.03, 8.35, 24.32], [-6.28, 6.11, 24.2], [0.0, 4.16, 6.8], [2.08, 6.24, 6.67], [2.09, 6.25, 9.66], [-0.0, 4.16, 9.7], [0.0, 4.16, 12.63], [2.08, 6.25, 12.63], [2.08, 6.25, 15.58], [0.0, 4.16, 15.58], [0.0, 4.16, 18.52], [2.08, 6.25, 18.52], [2.06, 6.23, 21.42], [-0.04, 4.14, 21.48], [0.01, 4.11, 24.44], [2.04, 6.21, 24.28], [0.0, 8.33, 6.8], [-2.08, 2.08, 6.67], [-2.07, 2.08, 9.66], [-0.0, 8.33, 9.7], [0.0, 8.33, 12.63], [-2.08, 2.08, 12.63], [-2.08, 2.08, 15.58], [0.0, 8.33, 15.58], [0.0, 8.33, 18.52], [-2.08, 2.08, 18.52], [-2.13, 2.08, 21.48], [-0.04, 8.33, 21.51], [-0.01, 8.29, 24.52], [-2.17, 2.11, 24.49], [-4.64, 3.98, 39.43], [-3.66, 2.31, 39.07], [-7.34, 4.59, 38.89], [2.73, 7.39, 38.74], [-1.67, 1.78, 38.8], [0.06, 8.67, 38.68], [-4.09, 10.27, 38.25], [-2.01, 10.49, 38.18], [-3.61, 2.8, 37.07], [-1.48, 3.0, 37.06], [-5.63, 4.63, 36.62], [-3.92, 11.52, 36.48], [0.07, 1.7, 36.5], [1.83, 8.7, 36.35], [-1.93, 11.01, 36.02], [-0.85, 9.23, 35.81], [-1.89, 2.68, 34.87], [-0.82, 0.88, 34.72], [-4.61, 3.2, 34.35], [-2.83, 10.2, 34.21], [-7.16, 4.55, 34.22], [2.89, 7.27, 34.06], [-1.25, 8.88, 33.69], [0.86, 9.12, 33.55], [-0.78, 1.39, 32.59], [-7.0, 5.8, 32.45], [-2.81, 3.24, 32.07], [-1.09, 10.14, 31.92], [-5.4, 4.49, 31.91], [-3.65, 11.5, 31.79], [0.9, 9.63, 31.41], [1.98, 7.82, 31.24], [-7.38, 5.45, 30.32], [-6.3, 3.64, 30.15], [-1.75, 1.79, 29.79], [0.0, 8.8, 29.63], [-4.31, 3.14, 29.62], [-2.61, 10.04, 29.53], [1.56, 7.5, 29.05], [3.71, 7.68, 29.03], [-6.22, 4.18, 27.97], [-4.12, 4.41, 27.9], [0.04, 1.85, 27.5], [1.77, 8.76, 27.33], [-2.65, 3.14, 27.3], [-0.89, 10.06, 27.24], [3.77, 8.21, 27.09], [-3.56, 10.71, 26.68], [-2.56, 8.15, 39.43], [-1.58, 6.48, 39.07], [-5.25, 8.75, 38.89], [0.64, 3.22, 38.74], [0.41, 5.95, 38.8], [-2.03, 4.51, 38.68], [-6.18, 6.1, 38.25], [-4.09, 6.33, 38.18], [-1.53, 6.96, 37.07], [0.6, 7.17, 37.06], [-3.54, 8.79, 36.62], [-6.0, 7.35, 36.48], [2.16, 5.87, 36.5], [-0.25, 4.53, 36.35], [-4.01, 6.85, 36.02], [-2.93, 5.06, 35.81], [0.19, 6.85, 34.87], [1.26, 5.04, 34.72], [-2.52, 7.36, 34.35], [-4.92, 6.04, 34.21], [-5.07, 8.72, 34.22], [0.8, 3.11, 34.06], [-3.33, 4.71, 33.69], [-1.22, 4.96, 33.55], [1.3, 5.55, 32.59], [-4.92, 9.97, 32.45], [-0.72, 7.4, 32.07], [-3.18, 5.96, 31.92], [-3.32, 8.65, 31.94], [-5.73, 7.32, 31.79], [-1.18, 5.47, 31.4], [-0.11, 3.65, 31.27], [-5.3, 9.61, 30.32], [-4.23, 7.79, 30.17], [0.35, 5.96, 29.79], [-2.08, 4.62, 29.62], [-2.24, 7.3, 29.65], [-4.68, 5.88, 29.46], [-0.48, 3.31, 29.15], [1.65, 3.54, 29.05], [-4.14, 8.36, 27.97], [-2.06, 8.57, 27.93], [2.12, 6.03, 27.38], [-0.34, 4.59, 27.42], [-0.54, 7.29, 27.4], [-2.97, 5.92, 27.15], [1.63, 4.07, 27.09], [-5.7, 6.57, 26.69]], "largest_force_eV_per_A": 0.028}, "run_times": ["structure search with the learned potential PET-MAD and D3 (166 atoms): 311 s on 16 vCPUs (AMD EPYC).", "r²SCAN+rVV10 potentials and edges of a bulk crystal in our DFT code (2 atoms): 4 s on 16 vCPUs (AMD EPYC).", "HSE06 band edges of a bulk crystal in our DFT code (2 atoms): 5 s on 16 vCPUs (AMD EPYC).", "r²SCAN+rVV10 relaxation of a slab in our DFT code, 7 runs (70 to 166 atoms): 30 to 747 s each on 16 vCPUs (AMD EPYC, Intel Xeon).", "r²SCAN+rVV10 single point of a slab in our DFT code, 7 runs (70 to 166 atoms): 85 to 1,046 s each on 16 vCPUs (Intel Xeon)."]}